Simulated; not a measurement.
{"film": "amorphous In–Ga–Zn oxide (In:Ga:Zn = 10:1:1)", "defect": "one Cl in place of an O", "series": "Cl atoms in place of O in amorphous In–Ga–Zn oxide (In:Ga:Zn = 10:1:1), from site to site", "method": "Plane-wave PAW DFT in our DFT code, at the one k-point (¼, ¼, ¼) and at the film's own fixed lattice. r²SCAN found the structures, with the middle of a smooth cutoff at 330 eV in the searches and then at 540 eV. HSE06, DD-PBE0 and HISS are single points at those structures, at 510 eV. DD-PBE0 has 1/ε∞ = 0.25 of exact exchange, by the film's calculated ε∞, and HISS is a double range-separated hybrid. An even number of electrons was relaxed without spin, and then tested for a lower magnetic state in r²SCAN, but not in the hybrids. \"HSE06, relaxed\" is no single point, but has each structure converged again in HSE06. At each charge DFT relaxed starting structures about the site. Where a first round of those gave a form of the wanted sort, with an even number of electrons, a learned potential proposed more. The lowest form of that sort was taken, which needn't be the lowest in the cell. Where hops were searched, it then settled, step by step, into any lower minimum that it reaches with its charge kept, either over less than 0.2 eV or, if that minimum is no hop away, by a way no higher than its lowest hop. The film wasn't annealed about it. At +1 it's the ion Cl⁻ at the chosen O's site, or within 2.5 Å of it. At −1, r²SCAN searched for a form that traps two further electrons on metals, of which one lies within 4.2 Å of that site or of the ion. Where there is none, or the level (+1/−1) lies over the conduction edge, it's a shallow donor as far as this search shows, and any such trap is at most metastable. Its starts had the ion at or beside its site, so that form and level are for an ion that has had no time to diffuse away. Parting into a neutral vacancy and a distant ion is often lower, and is estimated apart, where both were calculated. That adds the vacancy's formation energy to that of the added ion that is its cell's lowest in r²SCAN, with no interaction or barrier. Charge 0 wasn't searched, since all three traps of one electron that we tested gave it to the band in a larger cell. A hop moves the defect by over 1.5 Å, or changes which anions are bonded to each other. It keeps its charge all the way, and in r²SCAN has a barrier back of at least 0.15 eV. Ways on which the charge leaves for a band weren't aimed at, and don't count. A move of under 2.5 Å counts only if the ion both loses a metal and gains one. Changing places with an O was hardly searched. A hop may only cross the void that it's in, and leaving that can take several times as much, so the lowest doesn't show how mobile it is. Its hops were aimed at places between the film's atoms. Most leave its own site vacant, though an O may move in. Those by way of a second vacancy, which may be far lower, weren't searched. A hop's barrier is r²SCAN's highest saddle over the start, with no zero-point energy or correction for images. Where it has several, those within 0.1 eV of that one were tested too, and some lower ones, as where its prefactor is large. Its rate adds the waiting time over any of them that lengthens the wait by a quarter or more in some method. An untested one may still be the slowest. A rate is along that one way, and counts no time in any minimum but the start. A hop's end may fall further. A single hop may be undone, so these aren't the activation energies of diffusion. Climbing-image nudged elastic bands (NEBs) ran towards the likeliest neighbouring minima. A saddle was sought at each hump, and any that converged was relaxed down both sides, until saddles, or NEBs with no hump, joined the two ends, or a few rounds had run. The lowest hops found are given, with each sort of end in turn. Rates are from harmonic transition-state theory with quantum modes and no thermal expansion, times Skodje and Truhlar's tunnelling factor for a parabolic barrier. A prefactor is one saddle's rate divided by exp(−barrier/kT), so it includes the zero-point energy, which the barrier leaves out. Every method's rate has r²SCAN's prefactor, in which any other mode within 15 cm⁻¹ of zero counts as 15. The modes are the whole cell's, at the lower cutoff. Structures and charges are r²SCAN's. A way that was still unjoined after a few rounds of NEBs was dropped, unless those put it under every joined hop, in which case more were run. In, Ga and Zn count as bonded to O, F or N within 2.65, 2.35 and 2.5 Å, and to Cl within 0.35 more. Two anions are bonded within 2.1 Å, or 2.3 with Cl. A metal's count of O leaves out an added O₂. Its bond to O is broken or made if it passes that length by 0.15 Å on both sides.", "film's_making": "The film is modelled by 7 cubic, periodic and stoichiometric cells of 177 atoms, with no surface and no hydrogen of their own. A learned potential cooled each from a melt, at 30 K/ps from 1,900 to 700 K, at no pressure. Most compositions were cooled more slowly, but those like this one then tend to crystallise. 1 more of this film's cells was dropped for beginning to crystallise. r²SCAN relaxed the cells to zero pressure, though a cube keeps a shear stress of about 1 GPa, and aged them: it put a vacancy (neutral, and +2) or a proton at each O, or a hydride beside each metal atom, relaxed, undid that and relaxed again, and kept any form that was over 0.04 eV lower with no O–O or metal–metal bond. A wider search can still find lower ones. A sputtered or ALD film isn't made so, and its structure may differ.", "known_errors": "At 14 sites of seven such defects in two compositions, r²SCAN's search was repeated with about twice the starts and paths. Two, of F and Cl in an O's place, found lower starts and hadn't ended. Of the others' 14 lowest barriers, eight stayed within 0.05 eV, and six fell, by 3 to 23%, so a lower hop is often missed. Converged again in cells four times as large, in r²SCAN at the lower cutoff, 13 barriers moved by 0.06 eV (root mean square; 4% of their mean), and one of them by about 20%. Another, which moves 26 atoms, didn't converge there. At the same structures, 94 r²SCAN barriers, none of them O₂'s, differed in VASP by 0.05 eV (root mean square; 4% of their mean), and the oxide ion's by 9%. Against the RPA at the same structures, 131 barriers of F, Cl, N₂ and the oxide ion differed by 8% in r²SCAN, 4% in HSE06, 5% in DD-PBE0 and 14% in HISS (root mean squares, over their mean of 1.3 eV). These defects' prefactors weren't tested, and nor was the harmonic approximation.", "lab_check": "We know of no measured barrier or rate that is surely this defect's, so these values are unchecked.", "cell": {"atoms": "In60 Ga6 Zn6 O105", "side_Å": 13.36, "film's_density_g/cm³": 6.57}, "site": "cell 4, site 117 (In3), an O that was chosen at random, apart from its cell's others", "charges": [{"charge": "+1", "start": {"it_is": "a chloride ion", "its_anions": [{"atom": "Cl", "its_metals_(and_how_many_O_each_has)": "In at 2.50 Å (5 O), In at 2.64 Å (4 O)", "Bader_charge_e": -0.64}]}, "search": "36 relaxations at neighbouring places, 10 NEBs and 9 saddles, some of which may be the same", "hops": [{"hop": "Cl moves to another place", "its_move_Å": 2.92, "its_metals": {"kept": "none", "lost": "In2", "gained": "In3"}, "from_its_site_at_the_start_and_the_end_Å": [0.6, 3.6], "an_O_ends_within_1_Å_of_where_it_was": false, "saddles_on_the_way": 1, "film's_change": {"furthest_move": "Cl by 2.92 Å", "move_over_0.5_Å": "1 Cl and 1 O"}, "saddle": {"its_unstable_mode_moves_most": "Cl", "its_anions": [{"atom": "Cl", "its_metals_(and_how_many_O_each_has)": "Ga at 2.59 Å (4 O), In at 2.66 Å (5 O), In at 2.69 Å (4 O)", "Bader_charge_e": -0.67}], "atoms_within_3.5_Å_of_the_moving_Cl_xyz": "Cl 0.00 0.00 0.00; Ga -0.90 -2.28 0.84; In 0.53 2.06 1.60; In -0.35 2.08 -1.68; O 1.15 2.59 -0.31; O -2.00 -1.92 -0.68; O 1.72 0.39 2.42; O -0.53 -1.61 2.58; O -0.85 0.56 -3.01; O 0.65 -3.14 0.37; O -2.40 2.07 -1.15", "imaginary_wavenumber_cm⁻¹": 57}, "end": {"it_is": "a chloride ion", "its_anions": [{"atom": "Cl", "its_metals_(and_how_many_O_each_has)": "In at 2.53 Å (5 O), In at 2.70 Å (4 O), In at 2.95 Å (5 O)", "Bader_charge_e": -0.66}]}, "end_over_the_start_eV": {"r²SCAN": 0.66, "HSE06": 0.75, "DD-PBE0": 0.75, "HISS": 0.85, "HSE06, relaxed": 0.74}, "barrier_eV": {"r²SCAN": 0.87, "HSE06": 0.96, "DD-PBE0": 0.97, "HISS": 1.12, "HSE06, relaxed": 0.94}, "barrier's_range_across_methods": {"eV": 0.25, "percent_of_their_mean": 26}, "zero-point_change_eV": -0.05, "rates": {"100 °C": {"prefactor_THz": 31.0, "log10_of_the_rate_per_second": {"r²SCAN": 1.8, "HSE06": 0.5, "DD-PBE0": 0.4, "HISS": -1.6, "HSE06, relaxed": 0.8}, "range_in_decades": 3.4}, "250 °C": {"prefactor_THz": 27.0, "log10_of_the_rate_per_second": {"r²SCAN": 5.1, "HSE06": 4.1, "DD-PBE0": 4.1, "HISS": 2.7, "HSE06, relaxed": 4.4}, "range_in_decades": 2.4}, "400 °C": {"prefactor_THz": 25.0, "log10_of_the_rate_per_second": {"r²SCAN": 6.9, "HSE06": 6.2, "DD-PBE0": 6.2, "HISS": 5.0, "HSE06, relaxed": 6.4}, "range_in_decades": 1.9}}}], "barriers_of_the_other_hops_that_were_found,_in_r²SCAN_at_the_lower_cutoff_eV": [2.1, 2.76], "notes": ["While its hops were searched, it settled 0.26 eV under the first search's lowest form, in r²SCAN, and they start from there."]}], "note_on_the_runs": "A run of rough relaxations has up to four, with the time of all and the steps of the longest.", "run_times": ["rough r²SCAN relaxations of a search, in our DFT code, 10 runs (177 atoms): 459 to 1,012 s each on 4 vCPUs (AMD EPYC).", "rough r²SCAN bands, with their saddles and descents, in our DFT code, 10 runs (177 atoms): 262 to 3,143 s each on 4 vCPUs (AMD EPYC, Intel Xeon).", "r²SCAN saddle search and single point, in our DFT code (177 atoms): 1,162 s on 8 vCPUs (Intel Xeon).", "single points in HSE06, DD-PBE0, HISS, with the search for lower states, in our DFT code, 2 runs (177 atoms): 43 to 59 s each on one H100.", "HSE06 saddle search and single point, in our DFT code (177 atoms): 41 s on one H100.", "r²SCAN relaxation and single point, in our DFT code (177 atoms): 398 s on 8 vCPUs (Intel Xeon).", "HSE06 relaxation and single point, in our DFT code (177 atoms): 32 s on one H100.", "the whole cell's rough r²SCAN force constants, by finite differences, in our DFT code, 2 runs (177 atoms): 260 to 271 s each on one H100."]}